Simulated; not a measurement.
{"series": "Ordered monolayers: R = butyl; bare GaN(10-10); 4.06 molecules per nm²", "what_changes": "the head", "about": "These values are gathered from the members' own records, and the series may have further members that aren't given here. A pair of members is compared in the methods that have both. The methods disagree on it if two put it in opposite orders, each by more than any stated margin, and it's otherwise too close to tell if one is within that margin. Signs are counted likewise. A percentage is null where the mean size is within the margin. Agreement between methods doesn't show that they're right.", "quantities": [{"quantity": "the energy of the equation, per molecule, in eV", "methods_and_checks": ["Plane-wave PAW DFT in VASP 6.6.1, at 0 K with no vibrations. rev-vdW-DF2 relaxed the structures, and r²SCAN+rVV10, optB88-vdW and BEEF-vdW are single points on those. These calculations missed our marks against measured monolayers, as their changes of work function are off by 69 to 87%, mostly too negative, and their energies are unchecked. A second, harder search of 55 random layers found a packing over 0.1 eV lower for 3 of them, by up to 0.3 eV (16%). It moved their changes of work function, which depend strongly on the packing, by about 0.14 eV (12%) on average, and by up to 1.6 eV."], "members": [{"member": "R–COOH → RCOO* + H*", "rev-vdW-DF2": -3.37, "r²SCAN+rVV10": -3.65, "optB88-vdW": -3.63, "BEEF-vdW": -3.12}, {"member": "R–OH → RO* + H*", "rev-vdW-DF2": -2.68, "r²SCAN+rVV10": -2.9, "optB88-vdW": -2.9, "BEEF-vdW": -2.41}, {"member": "R–PO(OH)₂ → RPO₃H* + H*", "note": "Protons moved as it relaxed. In each cell the molecules have given 3 to the face, where by the equation they give 2. The values are of the relaxed structure.", "rev-vdW-DF2": -4.54, "r²SCAN+rVV10": -4.89, "optB88-vdW": -4.83, "BEEF-vdW": -4.18}, {"member": "R–SH → RS* + H*", "rev-vdW-DF2": -2.96, "r²SCAN+rVV10": -3.16, "optB88-vdW": -3.15, "BEEF-vdW": -2.67}, {"member": "R–SO₃H → RSO₃* + H*", "rev-vdW-DF2": -3.7, "r²SCAN+rVV10": -4.01, "optB88-vdW": -3.99, "BEEF-vdW": -3.48}], "agreement": {"margin": 0.1, "all methods": {"on_each_member's_sign": {"agree": 5, "disagree": 0}, "on_each_pair's_order": {"agree": 10, "disagree": 0}}, "r²SCAN+rVV10 against rev-vdW-DF2": {"on_each_member's_sign": {"agree": 5, "disagree": 0}, "on_each_pair's_order": {"agree": 10, "disagree": 0}, "mean_difference": -0.272, "mean_absolute_difference_as_percent_of_the_mean_size": 7.9, "mean_absolute_difference_in_changes_between_members_as_percent_of_their_mean_size": 8.7}, "optB88-vdW against rev-vdW-DF2": {"on_each_member's_sign": {"agree": 5, "disagree": 0}, "on_each_pair's_order": {"agree": 10, "disagree": 0}, "mean_difference": -0.25, "mean_absolute_difference_as_percent_of_the_mean_size": 7.2, "mean_absolute_difference_in_changes_between_members_as_percent_of_their_mean_size": 6.1}, "BEEF-vdW against rev-vdW-DF2": {"on_each_member's_sign": {"agree": 5, "disagree": 0}, "on_each_pair's_order": {"agree": 10, "disagree": 0}, "mean_difference": 0.278, "mean_absolute_difference_as_percent_of_the_mean_size": 8.1, "mean_absolute_difference_in_changes_between_members_as_percent_of_their_mean_size": 7.2}}}, {"quantity": "the change of work function, in eV", "methods_and_checks": ["Plane-wave PAW DFT in VASP 6.6.1, at 0 K with no vibrations. rev-vdW-DF2 relaxed the structures, and r²SCAN+rVV10, optB88-vdW and BEEF-vdW are single points on those. These calculations missed our marks against measured monolayers, as their changes of work function are off by 69 to 87%, mostly too negative, and their energies are unchecked. A second, harder search of 55 random layers found a packing over 0.1 eV lower for 3 of them, by up to 0.3 eV (16%). It moved their changes of work function, which depend strongly on the packing, by about 0.14 eV (12%) on average, and by up to 1.6 eV."], "members": [{"member": "R–COOH → RCOO* + H*", "rev-vdW-DF2": -0.94, "r²SCAN+rVV10": -0.89, "optB88-vdW": -0.92, "BEEF-vdW": -0.81}, {"member": "R–OH → RO* + H*", "rev-vdW-DF2": -0.37, "r²SCAN+rVV10": -0.29, "optB88-vdW": -0.36, "BEEF-vdW": -0.24}, {"member": "R–PO(OH)₂ → RPO₃H* + H*", "note": "Protons moved as it relaxed. In each cell the molecules have given 3 to the face, where by the equation they give 2. The values are of the relaxed structure.", "rev-vdW-DF2": 0.41, "r²SCAN+rVV10": 0.53, "optB88-vdW": 0.43, "BEEF-vdW": 0.6}, {"member": "R–SH → RS* + H*", "rev-vdW-DF2": -0.87, "r²SCAN+rVV10": -0.82, "optB88-vdW": -0.86, "BEEF-vdW": -0.75}, {"member": "R–SO₃H → RSO₃* + H*", "rev-vdW-DF2": -0.59, "r²SCAN+rVV10": -0.51, "optB88-vdW": -0.58, "BEEF-vdW": -0.45}], "agreement": {"margin": 0.3, "all methods": {"on_each_member's_sign": {"agree": 4, "disagree": 0, "too_close_to_tell": 1}, "on_each_pair's_order": {"agree": 7, "disagree": 0, "too_close_to_tell": 3}}, "r²SCAN+rVV10 against rev-vdW-DF2": {"on_each_member's_sign": {"agree": 4, "disagree": 0, "too_close_to_tell": 1}, "on_each_pair's_order": {"agree": 7, "disagree": 0, "too_close_to_tell": 3}, "mean_difference": 0.076, "mean_absolute_difference_as_percent_of_the_mean_size": 11.9, "mean_absolute_difference_in_changes_between_members_as_percent_of_their_mean_size": 5.3}, "optB88-vdW against rev-vdW-DF2": {"on_each_member's_sign": {"agree": 5, "disagree": 0}, "on_each_pair's_order": {"agree": 7, "disagree": 0, "too_close_to_tell": 3}, "mean_difference": 0.014, "mean_absolute_difference_as_percent_of_the_mean_size": 2.2, "mean_absolute_difference_in_changes_between_members_as_percent_of_their_mean_size": 0.9}, "BEEF-vdW against rev-vdW-DF2": {"on_each_member's_sign": {"agree": 4, "disagree": 0, "too_close_to_tell": 1}, "on_each_pair's_order": {"agree": 7, "disagree": 0, "too_close_to_tell": 3}, "mean_difference": 0.142, "mean_absolute_difference_as_percent_of_the_mean_size": 22.3, "mean_absolute_difference_in_changes_between_members_as_percent_of_their_mean_size": 4.7}}}]}